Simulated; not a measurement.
{"stack_from_the_bottom_up": "Ru(0001) | Al4-terminated Al3Ni(011)", "subject": "The electrical resistance and the adhesion of a clean, sharp join of two conductors, as at the floor of a via in a chip's wiring.", "series": ["Sharp joins with Ru(0001) (what changes is the other conductor, and with it the match of the lattices)", "Sharp joins with Al4-terminated Al3Ni(011) (what changes is the other conductor, and with it the match of the lattices)"], "method": "A search on learned potentials, and then plane-wave PAW DFT.", "no_result": "In none of 360 trials on learned potentials did the stack keep its crystals whole and unmixed.", "run_times": ["r²SCAN relaxation of a bulk crystal, in the DFT code (2 atoms): 8 s on 8 vCPUs (AMD EPYC).", "r²SCAN relaxation of a bulk crystal, in the DFT code (16 atoms): 73 s on 16 vCPUs (AMD EPYC).", "r²SCAN relaxation of the bulk crystals on their common plane lattice, in the DFT code (16 atoms): 73 s on 16 vCPUs (AMD EPYC).", "search for the stack's forms with the learned potentials PET-MAD-XS and PET-MAD, 2 runs (284 atoms): 919 to 928 s each on 16 vCPUs (AMD EPYC)."]}